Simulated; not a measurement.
{"formula": "Ra2GdOsO6", "space_group": "Fm-3m", "property": "altermagnetism and spin splitting", "method": {"name": "r²SCAN", "program": "dft", "known_error": "Its classing of a given order agreed with a second analysis for all 137 antiferromagnets in our tests, so it is as sure as the calculated order and structure."}, "notes": ["These values belong to the calculated collinear order, which may well not be the real one, and another order would have others.", "The values leave out spin–orbit coupling.", "The remaining notes are on the crystal's structure and ground state.", "Nearly all the compounds of Ra from which the hull is built are copies of like elements' compounds, so a missing competing phase is likelier than usual.", "The magnetic orders were compared without spin–orbit coupling, which is strong on Os, and can change which is lowest.", "r²SCAN can choose the wrong magnetic order, or give one to a crystal that really has none."], "caution": "The crystal's structure or ground state is in some doubt; see the notes after the results.", "structure": {"cell": {"a": 8.517}, "sites": [["Ra", "8c", 0.25, 0.25, 0.25], ["Gd", "4a", 0, 0, 0], ["Os", "4b", 0.5, 0.5, 0.5], ["O", "24e", 0.2678, 0, 0]], "relaxed_in": "r²SCAN", "starting_structure": "a guess, made by putting other elements into another crystal's structure, with its cell estimated from like compounds, by learned potentials and a fit to DFT's volumes"}, "values": {"is_altermagnet": false, "largest_spin_moment_within_a_sphere_μB": 6.83}, "ground_state": {"method": "r²SCAN", "program": "dft", "energy_above_hull_meV_per_atom": 0, "magnetic_order": "antiferromagnetic"}, "notes_on_the_results": {"notes": ["In the calculated order, Os spins are opposed in 2/3 of the Os–Os pairs at 6.02 Å and in none at 8.52 Å. In the calculated order, Gd spins are opposed in 2/3 of the Gd–Gd pairs at 6.02 Å and in none at 8.52 Å. The real crystal's pattern can be another.", "It isn't an altermagnet, since a translation takes one spin's atoms to the other's, which makes the two spins' bands the same at every k-point. None of the orders that were searched is one.", "The remaining notes are on the crystal's structure and ground state.", "Without a U, the gap in r²SCAN of a compound with moments on an open d shell can be several times too narrow."]}}